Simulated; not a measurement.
{"property": "nucleation of a metal on a surface: a small cluster, flat against heaped", "metal": "Nb", "atoms": 4, "substrate": "bare RuAl(110)", "series": ["Nb clusters on bare RuAl(110), by the number of atoms", "Clusters of 4 atoms on bare RuAl(110), by the metal", "Clusters of 4 Nb atoms, by the substrate"], "slab": "The slab was cut from the bulk crystal, with 4 atomic layers. The lowest 2 are held at the bulk's places. Its cell has 64 atoms. In r²SCAN+rVV10 this slab is slightly lower with weak magnetic moments, which may be an artefact of the functional.", "method": "Plane-wave PAW DFT, with a dipole correction, a 3×3 k-mesh and 0.15 eV of Gaussian smearing, from which the energies are extrapolated to none. PBEsol (cutoff 420 eV) chose the structures. r²SCAN+rVV10 (450 eV) and RPBE (420 eV) relaxed those again wherever they give a value, with no wider search. All are on r²SCAN+rVV10's lattice. In the DFT code each final energy had a search for lower electronic states with collinear spins, which doesn't try every magnetic order. There is no spin–orbit, zero-point or thermal term, and no vibrations were calculated. The free atom is in each method's lowest state, which needn't be the real atom's.", "search": "The learned potentials PET-MAD-S v1.6.0 and PET-OMat-S v1.0.0 (with D3) and a third one relaxed 450 random, grown and altered starts, and any that split or came within 4.3 Å of its periodic image was dropped. PBEsol at 420 eV on a 2×2 k-mesh shifted off Γ began to relax 17 of their low structures, and went on with 2, of which 2 had the full settings. A potential also chose some of the relaxations' steps, but every structure here ends on DFT's own forces (at most 0.06 eV/Å, or 0.08 in the other relaxed methods).", "definitions": "A cluster is heaped if an atom sits on top of others, or stands over 1.2 Å above one and clearly further from the slab, so an upright one counts. Any other is called flat, and can be tilted, puckered or even three-dimensional. Either may be a saddle. One under which a bond of the slab has parted counts apart, as reacted. Reactions, alloying and defects weren't searched for. But for their difference, the energies are of the lower of flat and heaped, and a positive binding is a gain.", "known_errors": "This method missed our own marks against measurements. In r²SCAN+rVV10, dimers' binding on metals had a median error of 47% (0.09 eV; always guessing the measured median gives 34%), too strong in 6 of 14, with the right sign in 10 of 11 changes over 0.1 eV. Lone atoms' binding, nearly all on metals, had a median error of 26% (0.53 eV; always guessing the measured median gives 15%), too strong in 21 of 26, with the right sign in 48 of 62 changes over 0.1 eV. Whether the flat cluster of six is the lower gave the observed wetting in 50 of 59 pairs, and wrongly said 'wets' in 9 and 'does not wet' in 0, while guessing that metals alone are wetted gets 50. No nitride, silica or passivated face was among these. A search of twice the effort from another seed, on 25 random pairs of this sort, ended over 0.1 eV lower for 8 of 129 structures and as much higher for 1 (by at most 1.2 eV, or 11% of that one's binding against free atoms). It found 6 forms that the first hadn't, and missed 3. With a denser mesh (and a metal one layer thicker) or a wider sheet, the binding per atom of 12 clusters of four against free atoms moved by at most 0.09 eV (2%). Heaped less flat moved by at most 0.11 eV (10% of its mean size), but for one case whose new search missed the lowest heap, by 2.0 eV.", "doubts": ["Some of these results are doubtful; see the notes after them."], "energies_eV": {"heaped less flat, for the whole cluster (positive if flat is lower)": {"PBEsol": 2.14, "r²SCAN+rVV10": 2.17, "RPBE": 1.76}, "binding per atom, against lone adatoms": {"PBEsol": -0.06, "r²SCAN+rVV10": -0.03, "RPBE": 0.0}, "binding of the last atom, against a lone adatom": {"PBEsol": 0.16, "r²SCAN+rVV10": 0.19, "RPBE": 0.13}, "energy per atom over the bulk metal": {"PBEsol": 0.52, "r²SCAN+rVV10": 0.46, "RPBE": 0.51}, "binding per atom, against free atoms": {"PBEsol": 7.19, "r²SCAN+rVV10": 6.3, "RPBE": 5.87}, "binding against two clusters, of 2 and 2 atoms": {"PBEsol": 0.71, "r²SCAN+rVV10": 0.77, "RPBE": 0.97}}, "agreement_on_the_sign": {"heaped less flat, for the whole cluster (positive if flat is lower)": "all 3 methods agree", "binding per atom, against lone adatoms": "too close to tell, as a value is within 0.04 eV of zero"}, "structures_in_PBEsol": {"surface_cell_ang": [[11.91, 0.0], [-5.95, 8.42]], "flat": {"shape": "planar", "raised_atoms": 0, "distances_between_neighbours_ang": [2.46, 2.54, 2.73, 3.3, 3.38], "each_atom's_nearest_in_the_slab_ang": ["Ru 2.38, Ru 2.54, Al 2.71", "Ru 2.32, Ru 2.52", "Ru 2.34, Ru 2.41", "Al 2.68, Ru 2.81, Al 2.86, Ru 3.08"], "heights_over_the_clean_slab's_highest_atom_but_H_ang": [1.98, 1.9, 1.86, 2.18], "largest_move_of_a_slab_atom_but_H_ang": 0.17, "bader_charge_e": 1.09, "atoms'_Hirshfeld_moments_muB": [0.0, 0.0, 0.0, 0.0], "moment_of_the_cell_muB": 0.0, "work_function_eV": 3.45, "binding_within_the_cluster_lifted_off_and_frozen_eV": 10.86, "binding_of_that_frozen_cluster_to_the_slab_eV": 17.88, "distance_to_its_periodic_image_ang": 5.3, "atoms_from_its_middle_ang": ["Nb 1.23 1.19 0.00", "Nb 1.35 -2.19 -0.07", "Nb -2.04 1.62 -0.12", "Nb -0.53 -0.63 0.20"], "nearest_slab_atoms_ang": ["Ru 2.63 -2.55 -1.97", "Ru -3.45 1.65 -1.99", "Ru 2.53 1.68 -1.93", "Ru -0.41 1.64 -1.89", "Ru -0.41 -2.56 -1.84", "Al -2.00 -0.51 -2.05", "Al 1.10 -0.47 -2.14", "Al -1.88 3.80 -1.97", "Al 1.06 -4.66 -1.93", "Al 1.04 3.83 -1.95"]}, "heaped": {"shape": "three-dimensional", "raised_atoms": 1, "distances_between_neighbours_ang": [2.46, 2.46, 2.57, 2.79, 2.79, 3.02], "each_atom's_nearest_in_the_slab_ang": ["Ru 2.49, Ru 2.50, Al 2.75", "Ru 2.45, Al 2.70, Al 2.70", "Ru 3.93", "Ru 2.49, Ru 2.50, Al 2.75"], "heights_over_the_clean_slab's_highest_atom_but_H_ang": [1.98, 1.99, 3.84, 1.98], "largest_move_of_a_slab_atom_but_H_ang": 0.16, "bader_charge_e": 0.83, "atoms'_Hirshfeld_moments_muB": [0.0, 0.0, 0.0, 0.0], "moment_of_the_cell_muB": 0.0, "work_function_eV": 3.81, "binding_within_the_cluster_lifted_off_and_frozen_eV": 14.74, "binding_of_that_frozen_cluster_to_the_slab_eV": 11.87, "distance_to_its_periodic_image_ang": 7.5, "atoms_from_its_middle_ang": ["Nb 1.51 -0.72 -0.47", "Nb 0.00 1.62 -0.45", "Nb 0.00 -0.17 1.39", "Nb -1.51 -0.73 -0.47"], "nearest_slab_atoms_ang": ["Ru 0.00 3.10 -2.42", "Ru 3.00 -1.11 -2.43", "Ru -3.00 -1.11 -2.43", "Ru 0.00 -1.06 -2.43", "Al -1.61 1.07 -2.55", "Al 1.61 1.06 -2.55", "Al -1.48 -3.22 -2.42", "Al 1.48 -3.22 -2.42"]}}, "lone_adatom": {"binding_against_the_free_atom_eV": {"PBEsol": 7.25, "r²SCAN+rVV10": 6.33, "RPBE": 5.87}, "in_PBEsol": {"each_atom's_nearest_in_the_slab_ang": ["Ru 2.29, Ru 2.29"], "heights_over_the_clean_slab's_highest_atom_but_H_ang": [1.71], "largest_move_of_a_slab_atom_but_H_ang": 0.11, "bader_charge_e": 0.32, "atoms'_Hirshfeld_moments_muB": [0.0], "moment_of_the_cell_muB": 0.0, "work_function_eV": 4.08}}, "free_atom's_unpaired_electrons": {"PBEsol": 5.0, "r²SCAN+rVV10": 5.0, "RPBE": 5.0}, "bulk_metal_cohesive_energy_eV": {"PBEsol": 7.7, "r²SCAN+rVV10": 6.76, "RPBE": 6.39}, "clean_slab_in_PBEsol": {"work_function_eV": 4.78}, "other_runs": "Those of the lone adatom, the clean slab and the other references are in this pair's record of two atoms, and each smaller cluster's in its own.", "notes_on_the_results": {"doubts": ["The program questioned the state or energy of the lone adatom in r²SCAN+rVV10 (unconfirmed_state), the free atom in PBEsol (fractionally_occupied_shell) and the clean slab in r²SCAN+rVV10 (lower_energy_magnetic_state).", "The clean slab is magnetic in r²SCAN+rVV10, which may be an artefact, and the energies there include whatever of that magnetism the metal quenches."]}, "run_times": ["relaxations with a learned potential, and not DFT, 5 runs (68 atoms): 1 to 12 s each on one shared H100.", "search for a cluster's structures on the learned potential PET-MAD-S v1.6.0 (68 atoms): 290 s on 8 vCPUs (AMD EPYC).", "search for a cluster's structures on the learned potential PET-OMat-S v1.0.0 (68 atoms): 192 s on 8 vCPUs (AMD EPYC).", "PBEsol points of a first look at a cluster, in the DFT code, 8 runs (68 atoms): 9 to 12 s each on one H100.", "PBEsol points of a first look at a cluster (first steps chosen on PET-MAD-S v1.6.0, corrected to them), in the DFT code, 3 runs (68 atoms): 17 to 19 s each on one H100.", "PBEsol points of a first look at a cluster (first steps chosen on PET-OMat-S v1.0.0, corrected to them), in the DFT code, 6 runs (68 atoms): 15 to 19 s each on one H100.", "PBEsol points that relax a cluster, with the search for lower states, in the DFT code (68 atoms): 24 s on one H100.", "PBEsol points that relax a cluster, with the search for lower states (first steps chosen on PET-OMat-S v1.0.0, corrected to them), in the DFT code (68 atoms): 29 s on one H100.", "r²SCAN+rVV10 points that relax a cluster, with the search for lower states, in the DFT code (68 atoms): 46 s on one H100.", "RPBE points that relax a cluster, with the search for lower states, in the DFT code (68 atoms): 26 s on one H100.", "PBEsol single points of a cluster lifted off its slab, with the search for lower states, in the DFT code, 2 runs (4 atoms): 11 to 12 s each on one H100.", "r²SCAN+rVV10 points that relax a cluster, with the search for lower states (first steps chosen on PET-OMat-S v1.0.0, corrected to them), in the DFT code (68 atoms): 51 s on one H100.", "RPBE points that relax a cluster, with the search for lower states (first steps chosen on PET-OMat-S v1.0.0, corrected to them), in the DFT code (68 atoms): 44 s on one H100."]}